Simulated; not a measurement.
{"series": "W clusters on bare TiN(111), ending in Ti", "what_changes": "the number of atoms", "about": "These values are gathered from the members' own records, and the series may have further members that aren't given here. A pair of members is compared in the methods that have both. The methods disagree on it if two put it in opposite orders, each by more than any stated margin, and it's otherwise too close to tell if one is within that margin. Signs are counted likewise. A percentage is null where the mean size is within the margin. Agreement between methods doesn't show that they're right.", "quantities": [{"quantity": "binding of the last atom, against a lone adatom, in eV", "methods_and_checks": ["Slab DFT in our DFT code, on the lowest flat and heaped clusters that a search with learned potentials and DFT found. Each semilocal method relaxed those, and any hybrid's or VASP's values are single points. A positive binding is a gain. One that breaks or much stretches a bond of the slab counts as reacted, and is used only where no other was found, or where most clusters react. A cluster is heaped if an atom sits on top of others, or stands over 1.2 Å above one and clearly further from the slab, so an upright one counts. Any other is called flat, and can be tilted, puckered or even three-dimensional. Either may be a saddle. This method missed our own marks against measurements. In r²SCAN+rVV10, dimers' binding on metals had a median error of 47% (0.09 eV; always guessing the measured median gives 34%), too strong in 6 of 14, with the right sign in 10 of 11 changes over 0.1 eV. Lone atoms' binding, nearly all on metals, had a median error of 26% (0.53 eV; always guessing the measured median gives 15%), too strong in 21 of 26, with the right sign in 48 of 62 changes over 0.1 eV. Whether the flat cluster of six is the lower gave the observed wetting in 50 of 59 pairs, and wrongly said 'wets' in 9 and 'does not wet' in 0, while guessing that metals alone are wetted gets 50. No nitride, silica or passivated face was among these. The search can miss a form's lowest cluster, and the slab, its mesh or a sheet's cell can be too small. A search of twice the effort from another seed, on 25 random pairs whose surface mostly stays intact, ended over 0.1 eV lower for 8 of 129 structures and as much higher for 1 (by at most 1.2 eV, or 11% of that one's binding against free atoms). It found 6 forms that the first hadn't, and missed 3. With a denser mesh (and a metal one layer thicker) or a wider sheet, the binding per atom of 12 clusters of four against free atoms moved by at most 0.09 eV (2%). Heaped less flat moved by at most 0.11 eV (10% of its mean size), but for one case whose new search missed the lowest heap, by 2.0 eV."], "members": [{"member": "2 atoms", "note": "Its own record lists doubts.", "PBEsol": 1.75, "r²SCAN+rVV10": 1.63, "RPBE": 1.61}, {"member": "3 atoms", "note": "Its own record lists doubts.", "PBEsol": 1.56, "r²SCAN+rVV10": 1.58, "RPBE": 1.47}, {"member": "4 atoms", "note": "Its own record lists doubts.", "PBEsol": 1.94, "r²SCAN+rVV10": 1.95, "RPBE": 1.71}, {"member": "5 atoms", "note": "Its own record lists doubts.", "PBEsol": 1.37, "r²SCAN+rVV10": 1.26, "RPBE": 1.23}, {"member": "6 atoms", "note": "Its own record lists doubts.", "PBEsol": 1.87, "r²SCAN+rVV10": 1.89, "RPBE": 1.76}], "agreement": {"margin": 0.05, "all methods": {"on_each_member's_sign": {"agree": 5, "disagree": 0}, "on_each_pair's_order": {"agree": 8, "disagree": 0, "too_close_to_tell": 2}}, "r²SCAN+rVV10 against PBEsol": {"on_each_member's_sign": {"agree": 5, "disagree": 0}, "on_each_pair's_order": {"agree": 9, "disagree": 0, "too_close_to_tell": 1}, "mean_difference": -0.036, "mean_absolute_difference_as_percent_of_the_mean_size": 3.3, "mean_absolute_difference_in_changes_between_members_as_percent_of_their_mean_size": 28.3}, "RPBE against PBEsol": {"on_each_member's_sign": {"agree": 5, "disagree": 0}, "on_each_pair's_order": {"agree": 9, "disagree": 0, "too_close_to_tell": 1}, "mean_difference": -0.142, "mean_absolute_difference_as_percent_of_the_mean_size": 8.4, "mean_absolute_difference_in_changes_between_members_as_percent_of_their_mean_size": 21.4}}}, {"quantity": "energy per atom over the bulk metal, in eV", "methods_and_checks": ["Slab DFT in our DFT code, on the lowest flat and heaped clusters that a search with learned potentials and DFT found. Each semilocal method relaxed those, and any hybrid's or VASP's values are single points. A positive binding is a gain. One that breaks or much stretches a bond of the slab counts as reacted, and is used only where no other was found, or where most clusters react. A cluster is heaped if an atom sits on top of others, or stands over 1.2 Å above one and clearly further from the slab, so an upright one counts. Any other is called flat, and can be tilted, puckered or even three-dimensional. Either may be a saddle. This method missed our own marks against measurements. In r²SCAN+rVV10, dimers' binding on metals had a median error of 47% (0.09 eV; always guessing the measured median gives 34%), too strong in 6 of 14, with the right sign in 10 of 11 changes over 0.1 eV. Lone atoms' binding, nearly all on metals, had a median error of 26% (0.53 eV; always guessing the measured median gives 15%), too strong in 21 of 26, with the right sign in 48 of 62 changes over 0.1 eV. Whether the flat cluster of six is the lower gave the observed wetting in 50 of 59 pairs, and wrongly said 'wets' in 9 and 'does not wet' in 0, while guessing that metals alone are wetted gets 50. No nitride, silica or passivated face was among these. The search can miss a form's lowest cluster, and the slab, its mesh or a sheet's cell can be too small. A search of twice the effort from another seed, on 25 random pairs whose surface mostly stays intact, ended over 0.1 eV lower for 8 of 129 structures and as much higher for 1 (by at most 1.2 eV, or 11% of that one's binding against free atoms). It found 6 forms that the first hadn't, and missed 3. With a denser mesh (and a metal one layer thicker) or a wider sheet, the binding per atom of 12 clusters of four against free atoms moved by at most 0.09 eV (2%). Heaped less flat moved by at most 0.11 eV (10% of its mean size), but for one case whose new search missed the lowest heap, by 2.0 eV."], "members": [{"member": "2 atoms", "note": "Its own record lists doubts.", "PBEsol": 1.99, "r²SCAN+rVV10": 2.13, "RPBE": 1.76}, {"member": "3 atoms", "note": "Its own record lists doubts.", "PBEsol": 1.76, "r²SCAN+rVV10": 1.88, "RPBE": 1.54}, {"member": "4 atoms", "note": "Its own record lists doubts.", "PBEsol": 1.55, "r²SCAN+rVV10": 1.66, "RPBE": 1.37}, {"member": "5 atoms", "note": "Its own record lists doubts.", "PBEsol": 1.54, "r²SCAN+rVV10": 1.67, "RPBE": 1.36}, {"member": "6 atoms", "note": "Its own record lists doubts.", "PBEsol": 1.45, "r²SCAN+rVV10": 1.57, "RPBE": 1.27}], "agreement": {"margin": 0.04, "all methods": {"on_each_member's_sign": {"agree": 5, "disagree": 0}, "on_each_pair's_order": {"agree": 9, "disagree": 0, "too_close_to_tell": 1}}, "r²SCAN+rVV10 against PBEsol": {"on_each_member's_sign": {"agree": 5, "disagree": 0}, "on_each_pair's_order": {"agree": 9, "disagree": 0, "too_close_to_tell": 1}, "mean_difference": 0.124, "mean_absolute_difference_as_percent_of_the_mean_size": 7.5, "mean_absolute_difference_in_changes_between_members_as_percent_of_their_mean_size": 5.4}, "RPBE against PBEsol": {"on_each_member's_sign": {"agree": 5, "disagree": 0}, "on_each_pair's_order": {"agree": 9, "disagree": 0, "too_close_to_tell": 1}, "mean_difference": -0.198, "mean_absolute_difference_as_percent_of_the_mean_size": 11.9, "mean_absolute_difference_in_changes_between_members_as_percent_of_their_mean_size": 10.8}}}, {"quantity": "heaped less flat, for the whole cluster (positive if flat is lower), in eV", "methods_and_checks": ["Slab DFT in our DFT code, on the lowest flat and heaped clusters that a search with learned potentials and DFT found. Each semilocal method relaxed those, and any hybrid's or VASP's values are single points. A positive binding is a gain. One that breaks or much stretches a bond of the slab counts as reacted, and is used only where no other was found, or where most clusters react. A cluster is heaped if an atom sits on top of others, or stands over 1.2 Å above one and clearly further from the slab, so an upright one counts. Any other is called flat, and can be tilted, puckered or even three-dimensional. Either may be a saddle. This method missed our own marks against measurements. In r²SCAN+rVV10, dimers' binding on metals had a median error of 47% (0.09 eV; always guessing the measured median gives 34%), too strong in 6 of 14, with the right sign in 10 of 11 changes over 0.1 eV. Lone atoms' binding, nearly all on metals, had a median error of 26% (0.53 eV; always guessing the measured median gives 15%), too strong in 21 of 26, with the right sign in 48 of 62 changes over 0.1 eV. Whether the flat cluster of six is the lower gave the observed wetting in 50 of 59 pairs, and wrongly said 'wets' in 9 and 'does not wet' in 0, while guessing that metals alone are wetted gets 50. No nitride, silica or passivated face was among these. The search can miss a form's lowest cluster, and the slab, its mesh or a sheet's cell can be too small. A search of twice the effort from another seed, on 25 random pairs whose surface mostly stays intact, ended over 0.1 eV lower for 8 of 129 structures and as much higher for 1 (by at most 1.2 eV, or 11% of that one's binding against free atoms). It found 6 forms that the first hadn't, and missed 3. With a denser mesh (and a metal one layer thicker) or a wider sheet, the binding per atom of 12 clusters of four against free atoms moved by at most 0.09 eV (2%). Heaped less flat moved by at most 0.11 eV (10% of its mean size), but for one case whose new search missed the lowest heap, by 2.0 eV."], "members": [{"member": "4 atoms", "note": "Its own record lists doubts.", "PBEsol": 1.36, "r²SCAN+rVV10": 1.44, "RPBE": 1.17}, {"member": "5 atoms", "note": "Its own record lists doubts.", "PBEsol": 1.11, "r²SCAN+rVV10": 1.1, "RPBE": 0.97}, {"member": "6 atoms", "note": "Its own record lists doubts.", "PBEsol": 0.89, "r²SCAN+rVV10": 0.91, "RPBE": 0.89}], "agreement": {"margin": 0.05, "all methods": {"on_each_member's_sign": {"agree": 3, "disagree": 0}, "on_each_pair's_order": {"agree": 3, "disagree": 0}}, "r²SCAN+rVV10 against PBEsol": {"on_each_member's_sign": {"agree": 3, "disagree": 0}, "on_each_pair's_order": {"agree": 3, "disagree": 0}, "mean_difference": 0.03, "mean_absolute_difference_as_percent_of_the_mean_size": 3.3, "mean_absolute_difference_in_changes_between_members_as_percent_of_their_mean_size": 19.1}, "RPBE against PBEsol": {"on_each_member's_sign": {"agree": 3, "disagree": 0}, "on_each_pair's_order": {"agree": 3, "disagree": 0}, "mean_difference": -0.11, "mean_absolute_difference_as_percent_of_the_mean_size": 9.8, "mean_absolute_difference_in_changes_between_members_as_percent_of_their_mean_size": 40.4}}}]}